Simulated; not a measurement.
{"property": "local vibrational modes of a defect", "host": "α-Al₂O₃", "formula": "Al2O3", "defect": "Si on a site of Al paired with Si on a site of Al", "symbol": "Si_Al–Si_Al", "charge": "-2", "space_group_of_the_host": "R-3c", "series": ["Local modes of Si on a site of Al paired with another defect, in α-Al₂O₃", "Local modes of Si_Al–Si_Al in α-Al₂O₃, by charge", "Local modes of Si_Al–Si_Al(-2) across hosts"], "method": "Every value is calculated by DFT, and not measured, in the plane-wave PAW program VASP 6.6.1, and is in the meta-GGA r²SCAN unless it's under another method's name. The cell has 80 sites, on the lattice of r²SCAN in our DFT code, with one mean-value k-point, a cutoff of 500 eV and the PAW files Al, O_GW_new and Si. Its charge has a uniform background, and its forces no correction for that. Each run began with a rough one in PBEsol, from neutral atoms, whose mismatch in charge can set off a BRMIX warning there. The form and spin that it starts from were the lowest at this charge in HSE06, in a search of many sites, shapes and spins in our DFT code, on an earlier build, in which this charge is stable for some Fermi levels. That leaves out states whose carrier spreads into the host's bands. Such a search misses a lower form in about 4% of cases. r²SCAN relaxed that start, and moved the light atom (Si#1) by ±0.02 Å along three axes. The other force constants began as the perfect supercell's in r²SCAN, with guessed springs for new bonds. Those that a local mode needs were then calculated, by further moves along it, until at least 95% of it lay along calculated moves. That analysis is by our own code. To compare methods, the screened hybrid HSE06 and the GGAs PBEsol and RPBE were each set to relax the defect in that cell, and to move it there along the highest of those modes, up to three (only the highest of a degenerate set), allowing for a small change in their shape. All keep that one lattice. Each method's own would change its values. There is no dispersion term, spin–orbit coupling, temperature or zero-point expansion of the lattice.", "lab_check": "For modes of heavier atoms, r²SCAN passed a check against 45 measured lines in semiconductors, with none in an oxide. It found no mode for one. Its harmonic values of the rest were 2.0% off on average and 9% at worst, and its changes between defects in one host were 8% off, with the right sign in 269 of the 270 that were over 3%. HSE06 was about 2% off, and PBEsol and RPBE 3 to 4% too low. Over both H and heavier atoms, 45 isotope shifts were 4.6% off. Most of the measured lines were read in abstracts, reviews and tables, and no mode in a gap of the host's bands was among them.", "known_error": "In 95 defects in oxides, nitrides and other crystals with wide gaps, a cell of about twice this size changed local modes by 0.5% on average and 2.6% at most, but for one that relaxed otherwise. A 2×2×2 k-mesh changed those of about 120 defects by 0.2% on average and 3% at most. Harder PAW files at 950 eV changed 115 defects' modes by 0.5% on average and 7% at most. Moving every atom changed three defects' by at most 0.2%. A mode near a band's edge can count as local in one cell and not in another, and one can be missed if it's weakly localised, above all in a gap, or if it lies mostly on a displaced neighbour. Under 1,000 cm⁻¹ HSE06's values, which come from its forces, are now and then rough. ", "definitions": "A local mode here lies outside the perfect crystal's phonon bands (over 1% above their top, or in a gap and 2.5% clear of them), and has at least 30% of its kinetic energy on the light atoms and their neighbours. The defect's other atoms may have modes of their own, which are given apart, and only where they were calculated and lie over 2% above the bands. The point group is that of the atoms within about 3 Å of the defect, to 0.05 Å. Modes that it makes degenerate are given as one, at their mean, since the cell's shape and its k-points can split them, and can lower the point group too. Wavenumbers are harmonic unless they're called anharmonic, and are for each element's commonest isotope. Whether a mode shows in infrared absorption or Raman scattering isn't calculated. A light atom's force constants and own wavenumbers are with every other atom held, along its three principal axes, and aren't lines of a spectrum. Its quartiles are those of the wavenumbers among which its kinetic energy along that axis is shared once all atoms move. Inside the host's bands these are rough, since they rest mostly on the perfect crystal's force constants, and are no sharp lines. A small v is a vacancy.", "structure_in_r²SCAN": {"shape": "One Si lies between the sites, with 3 O at 1.88 to 1.89 Å and 1 Si at 2.15 Å. One Si lies between the sites, with 3 O at 1.64 Å and 1 Si at 2.15 Å. A 6-fold site of Al is empty, 1.11 Å from the Si and 1.04 Å from the Si. A 6-fold site of Al is empty, 3.76 Å from the Si and 1.61 Å from the Si. The two empty sites are 2.65 Å apart. Those two atoms are 2.15 Å apart.", "point_group": "C3", "atoms_Å": {"Si#1": "0.000 0.000 0.000", "O#2": "0.730 1.414 -0.379", "O#3": "0.859 -1.339 -0.379", "O#4": "-1.589 -0.076 -0.380", "Si#5": "0.000 0.000 2.154"}, "largest_force_left_eV/Å": 0.005}, "electrons_in_r²SCAN": {"net_spin_μB": 0, "least_gap_within_one_spin_at_the_k_point_eV": 4.01, "energies_of_other_net_spins_above_it_unrelaxed_eV": {"2 μB": 3.57}}, "top_of_the_host's_phonon_bands_in_r²SCAN": "877 cm⁻¹, from the force constants of a perfect cell of 190 sites. Those lack the long-range field of the longest longitudinal optical waves, which may lie higher, or in a gap. Without that field a gap among the optical bands can also close, and a mode in it then isn't listed.", "local_modes": [{"r²SCAN_wavenumber_cm⁻¹": 977, "degeneracy": 2, "split_in_this_cell_into_cm⁻¹": [978, 977], "lies": "11% above the host's phonon bands", "shares_of_its_kinetic_energy": {"Si#1": 0.36, "O#3": 0.18, "O#2": 0.18, "O#4": 0.17}, "isotopes_in_r²SCAN": [{"change": "³⁰Si in place of ²⁸Si at Si#1", "wavenumber_cm⁻¹": 966, "shift_cm⁻¹": -11.5}], "by_method_cm⁻¹": {"r²SCAN": 978, "HSE06": 985, "PBEsol": 954, "RPBE": 962}, "methods'_range_as_%_of_their_mean": 3.2}, {"r²SCAN_wavenumber_cm⁻¹": 925, "degeneracy": 1, "lies": "5% above the host's phonon bands, but so near them that the longest longitudinal optical waves, which the cell lacks, may reach it", "shares_of_its_kinetic_energy": {"O#4": 0.2, "O#2": 0.2, "O#3": 0.19, "Si#1": 0.17, "Si#5": 0.05}, "moves_for_a_longest_of_1": {"Si#1": "0.01 0.00 0.69", "O#2": "0.53 0.70 -0.43", "O#3": "0.34 -0.81 -0.43", "O#4": "-0.89 0.11 -0.44", "Si#5": "0.00 0.00 -0.38"}, "changes_of_bonds_with_those_moves": {"Si#1–O#3": 1.09, "Si#1–O#2": 1.1, "Si#1–O#4": 1.14, "Si#1–Si#5": -1.07}, "isotopes_in_r²SCAN": [{"change": "³⁰Si in place of ²⁸Si at Si#1", "wavenumber_cm⁻¹": 920, "shift_cm⁻¹": -5.1}], "by_method_cm⁻¹": {"r²SCAN": 925, "HSE06": 931, "PBEsol": 898, "RPBE": 909}, "methods'_range_as_%_of_their_mean": 3.7}], "light_atoms_in_r²SCAN": [{"atom": "Si#1", "neighbours_Å": {"O#3": 1.635, "O#2": 1.635, "O#4": 1.636, "Si#5": 2.154}, "principal_axes": [{"axis": "0.13 -0.99 0.00", "force_constant_eV/Å²": 47.6, "own_wavenumber_cm⁻¹": 680, "quartiles_cm⁻¹": [320, 540, 980]}, {"axis": "0.99 0.13 0.00", "force_constant_eV/Å²": 47.5, "own_wavenumber_cm⁻¹": 680, "quartiles_cm⁻¹": [320, 530, 980]}, {"axis": "0.00 0.00 -1.00", "force_constant_eV/Å²": 34.4, "own_wavenumber_cm⁻¹": 578, "quartiles_cm⁻¹": [250, 460, 710]}]}], "bonds_by_method_Å": {"mean from Si#1 to O#3, O#2 and O#4": {"r²SCAN": 1.635, "HSE06": 1.633, "PBEsol": 1.645, "RPBE": 1.644}}, "host_crystal": {"primitive_cell_Å": ["-4.7596 0.0000 0.0000", "2.3798 -4.1219 0.0000", "-2.3798 1.3740 4.3321"], "supercell_matrices": {"80 sites": [[-2, -2, 0], [-2, 0, 0], [0, 0, -2]]}}, "run_times": ["r²SCAN relaxation, force constants and local modes, in VASP, in the small cell (80 atoms): 1,851 s on 16 vCPUs (AMD EPYC).", "HSE06 relaxation and displacements, in VASP, in the small cell (80 atoms): 1,438 s on 16 vCPUs (AMD EPYC).", "PBEsol relaxation and displacements, in VASP, in the small cell (80 atoms): 256 s on 16 vCPUs (AMD EPYC).", "RPBE relaxation and displacements, in VASP, in the small cell (80 atoms): 256 s on 16 vCPUs (AMD EPYC).", "r²SCAN single point at another spin, in VASP, in the small cell (80 atoms): 117 s on 16 vCPUs (AMD EPYC)."]}